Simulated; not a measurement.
{"material": "Fm-3m CaF₂(111) on P-3m1 GeSb₄Te₇(0001)", "family": "junctions of semiconductors and insulators", "design": {"substrate": "GeSb4Te7", "film": "CaF2", "fit": 1}, "method": "Our DFT code. r²SCAN+rVV10 with PAW at 480 eV and a dipole correction, on two stoichiometric slabs that meet at one interface, in vacuum. A metal's slab is about 12 Å thick, and another's about 18 to 22 Å, or less in the densest crystals. The learned potential PET-MAD, with D3, thins the strained film, relaxes each slab's far face, and searches the placings of a few stored endings. It moves a magnetic metal, and some other magnets, only as a whole, and those thin as a usual metal does. For up to three pairs of endings, DFT then relaxes up to 6 Å on each side of the interface, with the rest of the film rigid, and the same atoms of each slab alone. The values are those of the pair with the highest work of separation less the cost of its two cuts, which is the potential's less what the bare slabs gain in DFT. Band edges are the unstrained bulk crystals' in HSE06, plus spin–orbit shifts from r²SCAN in VASP where an element is as heavy as Cu (in a magnet, only with Se, Br, Te or I). They are lined up by the atoms' potentials in each slab's middle, and followed to the interface along any field there. Where a metal's carriers enter r²SCAN's own bands, they are read just behind the relaxed atoms. The crystals were relaxed once beforehand in VASP's r²SCAN+rVV10, and PET-MAD ranked their faces.", "check_against_measurements": {"summary": "The valence offsets were compared with published measurements on 103 pairs, whatever face was measured, and the conduction offsets on 40, many of them derived from measured gaps. They were 0.91 and 0.93 eV off (root mean square). Half of the valence offsets were within 0.38 eV, but 19 missed by over 1 eV, and the worst by 3.9 eV. Sorted afterwards, those with a face that is said to be made neutral by a partly filled plane, or with a warning of a field, did no better than predicting no change, and those with a gap of over 6 eV were about 1.2 eV off. The work and the dipole are unchecked. About a fifth of the library was added after this comparison: most of its magnets, ordered alloys and semimetals, every crystal of over 24 atoms, and those with Pr, Nd or a noble gas.", "properties": {"valence offset": {"bar": "missed, with a mean error in a change of 0.92 eV, against a bar of 0.35 and 1.76 for predicting no change", "least_change_taken_as_resolved": "0.95 eV"}, "conduction offset": {"bar": "missed, with a mean error in a change of 0.70 eV, against a bar of 0.35 and 1.42 for predicting no change", "least_change_taken_as_resolved": "0.95 eV"}}}, "known_limit": "Our DFT code often warns that a k-mesh, which is shifted off Γ, lacks the crystal's symmetry. For 107 bulk crystals with that warning, the HSE06 gaps were within 0.1 eV of VASP's. Its effect on the slabs is untested.", "no_result": "The band edges of bulk GeSb₄Te₇ couldn't be calculated, so no DFT was run on the interface. The electrons did not reach self-consistency.", "run_times": ["structure search with the learned potential PET-MAD and D3 (108 atoms): 112 s on 16 vCPUs (Intel Xeon).", "r²SCAN+rVV10 potentials and edges of a bulk crystal in our DFT code, 2 runs (3 to 12 atoms): 9 to 17 s each on 16 vCPUs (AMD EPYC, Intel Xeon).", "HSE06 band edges of a bulk crystal in our DFT code, 2 runs (3 to 12 atoms): 5 to 36 s each on 16 vCPUs (AMD EPYC, Intel Xeon).", "a step, with no result: 393 s on 16 vCPUs (AMD EPYC)."]}